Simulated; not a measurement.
{"property": "how strain changes a point defect's energies", "host": "α-quartz", "formula": "SiO2", "defect": "C on a site of O paired with Sn on a site of Si", "symbol": "C_O–Sn_Si", "method": "Plane-wave PAW DFT, in a supercell of 144 sites with one k-point away from Γ, Gaussian smearing of 0.01 eV and no symmetry, at 0 K and without vibrations, dispersion or spin–orbit coupling. Each charge starts from its own lowest site, structure and spin, which a search of many sites, rebonded shapes and random moves had found in r²SCAN and HSE06, without strain and with an older build. HSE06 relaxed the atoms to 0.005 eV/Å without strain, and to 0.01 at each strain of the series. DD-r²SCAN and r²SCAN each moved the atoms again, without strain. Each method has its own lattice and elastic constants, and its cutoff's middle is 510 eV in HSE06, 570 eV in DD-r²SCAN and 570 eV in r²SCAN. DD-r²SCAN is a dielectric-dependent global hybrid on r²SCAN, whose 41.7% of exact exchange is the inverse of r²SCAN's optical permittivity. G₀W₀ gives only the slope of the host's gap, on r²SCAN's orbitals and lattice and among 4×4×2 k-points, and warned that its gap or screening isn't converged. Each relaxed cell was searched for lower electronic states, with an open shell's net spin held. A strained one starts from the unstrained structure and magnetic order, so another form may come lower under strain. Dipoles come from the stress less the perfect supercell's, averaged over the defect's own symmetry. Charged formation energies have Kumagai and Oba's correction, with r²SCAN's static permittivity and its slope in the strain. Their dipoles take the band edge's own slope, in place of the program's estimated offset.", "known_error": "Against measurements, and as a share of their mean size, HSE06 missed the volumes of 12 dopants in Si, Ge, GaAs and diamond by 20% on average, the pressure shifts of 16 levels in Si, Ge, GaAs and InP by 19%, and the traceless dipoles of 6 defects in Si and diamond by 26%, with every clear sign right. Most of those levels' shifts are largely the band's own. No other host was checked, and so no oxide or nitride.", "definitions": "Strain and stress are positive in tension. The conventional cell's a lies along x and its b in the plane of x and y, and tensors are listed as xx, yy, zz, yz, xz and xy. The elastic dipole is minus the formation energy's slope in the strain, with the atoms' chemical potentials fixed. The relaxation volume is that energy's slope in the pressure, where 1 Å³ is 6.24 meV/GPa. It's the crystal's change of volume at a fixed number of sites. An atom's listed neighbours are only its nearest, and may leave out bonds that are over about a tenth longer. A charged defect's values depend on where its electrons go, and have the Fermi level tied to the valence band's top unless they name the conduction band. Where a strain splits either edge, dipoles and slopes take its mean, while the series takes the highest valence state and the lowest conduction one. Under biaxial strain the crystal is a film on the named plane with a free face, and under uniaxial stress a bar along the named direction with free sides, both by linear elasticity. Slopes are for the printed orientation under each equivalent plane or direction. The series takes at each sign the one that lowers the energy most, as if the defect could turn. Each charge is oriented and turned by itself, so the difference of two charges' printed slopes needn't be a level's. The values hold only for the printed form and its copies under the host's symmetry. Any form on an unlike site or along an unlike bond wasn't strained, though it can lie close in energy and have slopes of the other sign.", "notes": ["In this host relaxation volumes, and the slopes that follow from them, can depend on the supercell's size. In r²SCAN a larger supercell changed 5 of 14 tested states' relaxation volumes in this host by 12 to 26%.", "A charged state's volume from the pressure series' energies is rough in this host. A level that involves a strongly relaxed state can depend on the cell. ", "At the charge 0: Another spin lay close in the search, so the spin is uncertain.", "By the search it can also take the charge -2, +2 and +3, at which it wasn't strained.", "All the methods share a supercell and k-point that needn't have the host's symmetry. Where an unpaired electron has nearly equal orbitals to choose from, that can pick one or turn the dipole."], "host_crystal": {"space_group": "P3_221", "a_b_c_Å": {"HSE06": [4.982, 4.982, 5.467], "DD-r²SCAN": [4.904, 4.904, 5.392], "r²SCAN": [4.919, 4.919, 5.416]}, "volume_per_atom_Å3": {"HSE06": 13.06, "DD-r²SCAN": 12.48, "r²SCAN": 12.61}, "bulk_modulus_GPa": {"HSE06": 32, "DD-r²SCAN": 36, "r²SCAN": 38}, "elastic_constants_in_HSE06_GPa": {"C11": 87, "C12": -3, "C13": 7, "C14": 20, "C24": -20, "C33": 94, "C44": 55, "C56": 20, "C66": 45}, "band_gap_eV": {"HSE06": 7.7, "DD-r²SCAN": 10.63, "r²SCAN": 6.61}, "gap_under_pressure_meV_per_GPa": {"HSE06": 105.0, "DD-r²SCAN": 129.0, "r²SCAN": 93.1, "G₀W₀": 77.2}, "dipole_to_add_per_unit_charge_for_the_conduction_band_in_HSE06_eV": [3.5, 3.5, 3.0, 0.0, 0.0, 0.0]}, "states": [{"charge": 0, "net_spin_μB": 0, "structure_in_HSE06": {"point_group_within_0.1_Å": "1", "in_words": "One Sn has 2 O at 1.96 to 1.97 Å, 1 C at 2.17 Å and 1 Si at 2.59 Å, and lies 0.55 Å from a site of Si, which in the perfect crystal has 4 neighbours at a mean 1.61 Å. One C has 1 O at 1.21 Å, and lies 0.47 Å from a site of O, which in the perfect crystal has 2 neighbours at a mean 1.61 Å. One O lies between the sites, with 1 C at 1.21 Å. A site of O, which in the perfect crystal has 2 neighbours at a mean 1.61 Å, is empty, with 1 Sn at 1.07 Å and 1 Si at 1.68 Å from its middle. The host's other largest moves are O by 0.43 Å.", "nearest_atoms_Å": ["Sn -1.02 -0.63 -0.42", "O 1.43 0.68 0.58", "C 0.83 -0.36 0.69", "Si -2.33 0.99 -1.95", "O -0.78 -2.25 -1.49", "O -1.96 -1.50 1.08", "O 2.04 -0.33 3.12"]}, "Bader_charges_and_volumes_in_HSE06": "Sn +1.60 e and 20.4 Å³; C +0.07 e and 13.0 Å³; O -1.16 e and 13.9 Å³; the perfect host's O -1.68 e and 18.2 Å³; the perfect host's Si +3.35 e and 2.7 Å³", "elastic_dipole_eV": {"HSE06": [8.5, -0.3, 5.4, -0.2, 2.2, 0.0], "DD-r²SCAN": [8.9, 0.8, 6.1, -0.4, 2.6, -0.3], "r²SCAN": [8.6, 1.7, 6.6, -0.6, 2.9, -0.4]}, "relaxation_volume_Å3": {"HSE06": 22.5, "DD-r²SCAN": 23.3, "r²SCAN": 23.4}, "slopes_of_the_formation_energy": {"meV_per_%_of_biaxial_strain": {"(0 0 1)": {"HSE06": -75, "DD-r²SCAN": -88, "r²SCAN": -88}}, "meV_per_%_of_strain_under_uniaxial_stress": {"[1 0 0]": {"HSE06": -82, "DD-r²SCAN": -85, "r²SCAN": -79}, "[1 1 0]": {"HSE06": -5, "DD-r²SCAN": -1, "r²SCAN": -3}, "[0 1 0]": {"HSE06": -20, "DD-r²SCAN": -26, "r²SCAN": -29}}}}, {"charge": -1, "net_spin_μB": 1, "structure_in_HSE06": {"point_group_within_0.04_Å": "1", "in_words": "One Sn has 3 O at 1.96 to 1.97 Å and 1 C at 2.02 Å, and lies on a site of Si, which in the perfect crystal has 4 neighbours at a mean 1.61 Å. One C has 1 Si at 1.78 Å and 1 Sn at 2.02 Å, and lies 0.70 Å from a site of O, which in the perfect crystal has 2 neighbours at a mean 1.61 Å. The host's other largest moves are O by 0.55 Å, O by 0.45 Å, O by 0.43 Å and O by 0.37 Å. The largest moments, in μB, are 0.68 on C, 0.10 on Sn and 0.10 on Si.", "nearest_atoms_Å": ["Sn 0.44 0.49 -0.80", "C -0.49 -0.44 0.74", "Si -2.13 0.20 1.02", "O 0.05 2.19 -1.69", "O 0.63 -0.63 -2.40", "O 2.32 0.84 -0.34", "O -3.05 -0.98 1.65", "O -4.57 -0.92 3.74"]}, "Bader_charges_and_volumes_in_HSE06": "Sn +2.17 e and 15.2 Å³; C -1.53 e and 22.2 Å³", "elastic_dipole_eV": {"HSE06": [8.4, 1.7, 4.7, 1.2, -1.9, -2.1], "DD-r²SCAN": [9.7, 2.3, 5.5, 1.1, -2.4, -2.3], "r²SCAN": [9.5, 2.5, 5.6, 0.6, -2.4, -2.1]}, "relaxation_volume_Å3": {"HSE06": 24.9, "DD-r²SCAN": 26.2, "r²SCAN": 24.8}, "relaxation_volume_with_the_Fermi_level_at_the_conduction_band_Å3": {"HSE06": 8.1, "DD-r²SCAN": 5.5, "r²SCAN": 9.9}, "slopes_of_the_formation_energy": {"meV_per_%_of_biaxial_strain": {"(0 0 1)": {"HSE06": -95, "DD-r²SCAN": -111, "r²SCAN": -107}}, "meV_per_%_of_strain_under_uniaxial_stress": {"[1 0 0]": {"HSE06": -76, "DD-r²SCAN": -86, "r²SCAN": -83}, "[1 1 0]": {"HSE06": -18, "DD-r²SCAN": -14, "r²SCAN": -11}, "[0 1 0]": {"HSE06": -43, "DD-r²SCAN": -43, "r²SCAN": -39}}}}], "levels": [{"transition": "(0/-1)", "notes": ["These charges' lowest forms are different centres, on unlike sites, along unlike axes or with their parts exchanged. So this level and its shifts hold only if the defect can move from one to the other."], "above_the_valence_band_eV": {"HSE06": 4.49, "DD-r²SCAN": 5.82, "r²SCAN": 3.43}, "growth_of_its_distance_from_the_valence_band_meV_per_GPa": {"HSE06": 15, "DD-r²SCAN": 18, "r²SCAN": 9}, "growth_of_its_distance_from_the_conduction_band_meV_per_GPa": {"HSE06": 90, "DD-r²SCAN": 111, "r²SCAN": 84}}], "agreement_of_the_methods": "Each of the defect's volumes and slopes has 3 methods. Of the 12 that aren't close to zero, they agree on every sign, and their range is a median 15% of the largest size. They agree on the order of the charges' volumes.", "series_in_HSE06": {"hydrostatic_pressure": {"volume_change_%": [-1.5, 0.0, 1.5], "pressure_GPa": [0.52, 0.0, -0.45], "band_gap_eV": [7.754, 7.702, 7.649], "charge_0": {"change_in_formation_energy_meV": [70, 0, -63], "mean_distance_from_Sn_to_its_2_nearest_O_Å": [1.962, 1.962, 1.962], "mean_distance_from_C_to_its_1_nearest_O_Å": [1.207, 1.207, 1.207]}, "charge_-1": {"change_in_formation_energy_meV": [76, 0, -74], "mean_distance_from_Sn_to_its_3_nearest_O_Å": [1.962, 1.963, 1.964], "mean_distance_from_C_to_its_1_nearest_Si_Å": [1.783, 1.784, 1.784]}, "(0/-1)_between_different_centres_above_the_valence_band_eV": [4.498, 4.492, 4.482]}, "biaxial_strain_on_(0 0 1)": {"strain_%": [-2.0, -1.0, 0.0, 1.0, 2.0], "stress_GPa": [-1.82, -0.88, 0.0, 0.78, 1.53], "volume_change_per_unit_strain": 1.85, "band_gap_eV": [7.834, 7.768, 7.702, 7.633, 7.55], "rise_of_the_valence_top_beyond_its_mean_slope_meV": [-1, -1, 0, 4, 21], "charge_0": {"change_in_formation_energy_meV": [162, 78, 0, -70, -135], "mean_distance_from_Sn_to_its_2_nearest_O_Å": [1.963, 1.962, 1.962, 1.961, 1.959], "mean_distance_from_C_to_its_1_nearest_O_Å": [1.207, 1.207, 1.207, 1.207, 1.208]}, "charge_-1": {"change_in_formation_energy_meV": [195, 96, 0, -94, -194], "mean_distance_from_Sn_to_its_3_nearest_O_Å": [1.96, 1.962, 1.963, 1.964, 1.965], "mean_distance_from_C_to_its_1_nearest_Si_Å": [1.781, 1.782, 1.784, 1.784, 1.785]}, "(0/-1)_between_different_centres_above_the_valence_band_eV": [4.525, 4.511, 4.492, 4.468, 4.434]}, "uniaxial_stress_along_[1 0 0]_unless_another_is_named": {"strain_%": [-1.0, 0.0, 1.0], "stress_GPa": [-0.8, 0.0, 0.8], "volume_change_per_unit_strain": 0.89, "band_gap_eV": [7.733, 7.702, 7.657], "rise_of_the_valence_top_beyond_its_mean_slope_meV": [0, 0, 13], "charge_0": {"direction": ["[1 1 0]", null, "[1 0 0]"], "change_in_formation_energy_meV": [4, 0, -86], "mean_distance_from_Sn_to_its_2_nearest_O_Å": [1.963, 1.962, 1.961], "mean_distance_from_C_to_its_1_nearest_O_Å": [1.207, 1.207, 1.207]}, "charge_-1": {"direction": ["[1 1 0]", null, "[1 0 0]"], "change_in_formation_energy_meV": [19, 0, -88], "mean_distance_from_Sn_to_its_3_nearest_O_Å": [1.964, 1.963, 1.964], "mean_distance_from_C_to_its_1_nearest_Si_Å": [1.782, 1.784, 1.784]}, "(0/-1)_between_different_centres_above_the_valence_band_eV": [4.507, 4.492, 4.49]}}, "run_times": ["HSE06 relaxation and search for lower states of the perfect supercell, in the DFT code (144 atoms): 24 s on one H200.", "HSE06 relaxation and search for lower states, in the DFT code, 2 runs (144 atoms): 26 s each on one H100.", "HSE06 relaxations and searches for lower states under strain of the perfect supercell, in the DFT code, 2 runs (144 atoms): 36 to 37 s each on one H100.", "HSE06 relaxations and searches for lower states under strain of the perfect supercell, in the DFT code, 2 runs (144 atoms): 39 to 68 s each on one H200.", "HSE06 relaxations and searches for lower states under strain, in the DFT code, 2 runs (144 atoms): 150 to 168 s each on one H100.", "DD-r²SCAN relaxation and search for lower states of the perfect supercell, in the DFT code (144 atoms): 47 s on one H200.", "DD-r²SCAN relaxation and search for lower states, in the DFT code, 2 runs (144 atoms): 47 to 64 s each on one H100.", "r²SCAN relaxation and search for lower states of the perfect supercell, in the DFT code (144 atoms): 97 s on 8 vCPUs (AMD EPYC).", "r²SCAN relaxation and search for lower states, in the DFT code, 2 runs (144 atoms): 188 to 189 s each on 8 vCPUs (AMD EPYC 9755)."]}